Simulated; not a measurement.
{"formula": "Cs6PoO6", "space_group": "R-3", "property": "effective masses", "method": {"name": "r²SCAN without spin–orbit coupling or phonons, as the bare bands' conductivity masses, averaged over each edge's carriers at 300 K", "program": "The DFT code and BoltzTraP2 26.3.1"}, "notes": ["A carrier's mass is the harmonic mean over directions.", "The distance to the next band is the least at one k-point, among the states within 0.1 eV of the edge.", "Spin–orbit coupling on its heavy atoms can change the masses markedly.", "The remaining notes are on the crystal's structure and ground state.", "Nearly all the compounds of Po from which the hull is built are copies of like elements' compounds, so a missing competing phase is likelier than usual."], "caution": "Some of these results are doubtful; see the notes after them.", "structure": {"cell": {"a": 10.699, "c": 9.771}, "sites": [["Cs", "18f", 0.0465, 0.2455, 0.6699], ["Po", "3a", 0, 0, 0], ["O", "18f", 0.0281, 0.1721, 0.1236]], "relaxed_in": "r²SCAN", "starting_structure": "a guess, made by putting other elements into another crystal's structure, with its cell estimated from like compounds, by learned potentials and a fit to DFT's volumes"}, "values": {"electron_mass_mₑ": 0.64, "electron_density_of_states_mass_mₑ": 0.6, "effective_density_of_conduction_states_at_300_K_per_cm3": 1.2e+19, "conduction_bottom_at": "Γ", "distance_to_the_next_conduction_band_eV": 1.41, "hole_mass_mₑ": 8.1, "hole_masses_by_direction_mₑ": {"in the ab plane": 7.2, "along c": 11}, "hole_density_of_states_mass_mₑ": 15, "effective_density_of_valence_states_at_300_K_per_cm3": 1.5e+21, "valence_top_at": "Γ", "distance_to_the_next_valence_band_eV": 0.0}, "ground_state": {"method": "r²SCAN", "program": "dft", "energy_above_hull_meV_per_atom": 0, "magnetic_order": "none"}, "notes_on_the_results": {"notes": ["Two bands meet at the valence top, to within 5 meV.", "The remaining notes are on the crystal's structure and ground state.", "Spin–orbit coupling narrows the gap in r²SCAN little, if at all. In our tests on such compounds of Pb, Bi or Po, that gap was typically 20 to 30% narrower than HSE06's, which may itself be too wide."], "on_the_method": {"known_error": "We have no test on bands as narrow as its holes', whose masses depend strongly on the functional, and whose real carriers often hop as small polarons, while in our tests the electrons' masses of 12 semiconductors were 8% off HSE06's."}}, "run_times": {"this_property": ["r²SCAN single point with band energies, 2 runs (13 atoms, 54 k-points): 14 s (bands at 1 k-point) and 24 s (bands at 32 k-points) on 4 vCPUs (Intel Xeon).", "r²SCAN single point with band energies, 4 runs (13 atoms, 54 k-points): from 17 s (bands at 162 k-points) to 40 s (bands at 320 k-points) on 16 vCPUs, summing to 97 s.", "BoltzTraP2, band interpolation and Boltzmann transport (13 atoms, 7 bands, 384 irreducible k-points): 4 s on 4 vCPUs (Intel Xeon).", "Together these used 29 vCPU-minutes."]}}